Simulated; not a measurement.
{"formula": "LiGdW2O8", "space_group": "P-1", "property": "magnetic ground state among collinear orders", "method": {"name": "r²SCAN", "program": "dft", "known_error": "On compounds whose moments are Gd's in our tests, it told rightly whether a magnet has a net moment or is an antiferromagnet in 74 of 88, and gave a net moment to 14 of the 68 antiferromagnets. Its competing phases and elements may have used any of our builds. Put on one zero, their energies agreed within 0.13 meV per atom in nine of ten, but about one magnetic run in fifty ended in another state."}, "notes": ["The moments are spins alone, and a site's is that within a sphere whose radius is about 0.4 of its atom's shortest bond.", "The values with spin–orbit coupling rest on a further run, with no atom moved and the spins started along c. All the others leave it out.", "This is the lowest state found from 16 collinear starts.", "In a wide-gap oxide of Ti, V, Nb, Ta, Mo or W, the gap in r²SCAN is typically 0 to 15% below the measured edge of absorption, by our tests."], "caution": "Some of these results are doubtful; see the notes after them.", "structure": {"cell": {"a": 7.021, "b": 7.301, "c": 7.374, "alpha": 114.66, "beta": 115.23, "gamma": 91.29}, "sites": [["Li", "2i", 0.2534, 0.1727, 0.5016], ["Gd", "2i", 0.1792, 0.7865, 0.9582], ["W", "2i", 0.2585, 0.7954, 0.5284], ["W", "2i", 0.3534, 0.3962, 0.2067], ["O", "2i", 0.0426, 0.8075, 0.5991], ["O", "2i", 0.1347, 0.4878, 0.3006], ["O", "2i", 0.1793, 0.1379, 0.0608], ["O", "2i", 0.1787, 0.8615, 0.3032], ["O", "2i", 0.2862, 0.4885, 0.0083], ["O", "2i", 0.3849, 0.6725, 0.7647], ["O", "2i", 0.4513, 0.0382, 0.7517], ["O", "2i", 0.4849, 0.3278, 0.5124]], "relaxed_in": "r²SCAN", "starting_structure": "a guess, made by putting other elements into another crystal's structure, and relaxing or resizing it with learned potentials"}, "values": {"magnetic_order": "ferromagnetic", "kind_of_order_is_decided_in_this_method": false, "net_moment_μB_per_formula_unit": 7.0, "magnetisation_T": 0.54, "site_moments_μB": {"Gd": 6.88}, "with_spin_orbit": {"sizes_of_spin_moments_μB": {"Gd": 6.86}, "net_spin_moment_μB_per_formula_unit": 6.97}, "without_it_on_the_same_k_points": {"sizes_of_spin_moments_μB": {"Gd": 6.88}, "net_spin_moment_μB_per_formula_unit": 7.0}}, "ground_state": {"method": "r²SCAN", "program": "dft", "energy_above_hull_meV_per_atom": 0}, "notes_on_the_results": {"notes": ["The lowest orders that were compared lie within 1 meV per magnetic atom of each other, so in this method the crystal would order only below about 10 K, if at all, unless other pairs of spins couple more strongly.", "The magnetic order is undecided, since the lowest states are too close to rank with confidence. One of them has opposed spins and no net moment, and the values are for another."]}}